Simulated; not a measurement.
{"series": "4 layers of MoS₂, stacked as AbA BcB CaC AbA", "what_changes": "the vertical field", "about": "These values are gathered from the members' own records, and the series may have further members that aren't given here. A pair of members is compared in the methods that have both. The methods disagree on it if two put it in opposite orders, each by more than any stated margin, and it's otherwise too close to tell if one is within that margin. Signs are counted likewise. A percentage is null where the mean size is within the margin. Agreement between methods doesn't show that they're right.", "quantities": [{"quantity": "the gap in the stack, in eV", "methods_and_checks": ["Plane-wave PAW DFT in VASP, for free-standing layers with static nuclei, each in its method's own structure. Any values in HSE06 or the RPA are instead single points on the r²SCAN+rVV10 structures. Each layer's type of structure is assumed, and it may never have been made in that form. A stacking's letters are its planes' sites from the bottom, with capitals for the anions and a space between layers. A step is the electrostatic potential in the vacuum above less that below. The response to a field wasn't checked against measurements. The atoms are held."], "members": [{"member": "−2 V/nm", "r²SCAN+rVV10": 0.856, "rev-vdW-DF2": 0.908, "LDA": 0.835, "HSE06": 1.22}, {"member": "−1 V/nm", "r²SCAN+rVV10": 1.068, "rev-vdW-DF2": 0.992, "LDA": 0.865}, {"member": "−0.4 V/nm", "r²SCAN+rVV10": 1.133, "rev-vdW-DF2": 0.99, "LDA": 0.846}, {"member": "0 V/nm", "r²SCAN+rVV10": 1.061, "rev-vdW-DF2": 0.966, "LDA": 0.82, "HSE06": 1.478}, {"member": "+0.4 V/nm", "r²SCAN+rVV10": 0.981, "rev-vdW-DF2": 0.926, "LDA": 0.785}, {"member": "+1 V/nm", "r²SCAN+rVV10": 0.846, "rev-vdW-DF2": 0.843, "LDA": 0.716}, {"member": "+2 V/nm", "r²SCAN+rVV10": 0.598, "rev-vdW-DF2": 0.632, "LDA": 0.576, "HSE06": 0.983}], "agreement": {"margin": 0.003, "all methods": {"on_each_member's_sign": {"agree": 7, "disagree": 0}, "on_each_pair's_order": {"agree": 18, "disagree": 3}}, "rev-vdW-DF2 against r²SCAN+rVV10": {"on_each_member's_sign": {"agree": 7, "disagree": 0}, "on_each_pair's_order": {"agree": 20, "disagree": 0, "too_close_to_tell": 1}, "mean_difference": -0.0409, "mean_absolute_difference_as_percent_of_the_mean_size": 7.0, "mean_absolute_difference_in_changes_between_members_as_percent_of_their_mean_size": 40.6}, "LDA against r²SCAN+rVV10": {"on_each_member's_sign": {"agree": 7, "disagree": 0}, "on_each_pair's_order": {"agree": 18, "disagree": 3}, "mean_difference": -0.157, "mean_absolute_difference_as_percent_of_the_mean_size": 16.8, "mean_absolute_difference_in_changes_between_members_as_percent_of_their_mean_size": 58.1}, "HSE06 against r²SCAN+rVV10": {"on_each_member's_sign": {"agree": 3, "disagree": 0}, "on_each_pair's_order": {"agree": 3, "disagree": 0}, "mean_difference": 0.389, "mean_absolute_difference_as_percent_of_the_mean_size": 46.4, "mean_absolute_difference_in_changes_between_members_as_percent_of_their_mean_size": 11.4}}}]}